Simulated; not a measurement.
{"formula": "AuZnIn4", "space_group": "P4/mmm", "property": "plasma frequency and Fermi velocity", "method": {"name": "r²SCAN", "program": "The DFT code and BoltzTraP2 26.3.1", "known_error": "In our tests on 28 metals, its plasma frequencies missed the measured ones by 13% in the median and were mostly too high, most of all in the magnets Fe and FeSn, at 1.7 and 2.6 times the measured."}, "notes": ["BoltzTraP2 interpolated the bands from 2250 irreducible k-points. The sums over the Fermi surface are at 300 K, without spin–orbit coupling. The plasma frequency is Drude's, unscreened. All electrons are taken to have one mean free path λ, which isn't calculated. Correlations that make electrons heavier are left out."], "structure": {"cell": {"a": 4.616, "c": 6.611}, "sites": [["Au", "1a", 0, 0, 0], ["Zn", "1d", 0.5, 0.5, 0.5], ["In", "4i", 0, 0.5, 0.2525]], "relaxed_in": "r²SCAN", "starting_structure": "a guess, made by putting other elements into another crystal's structure, and relaxing or resizing it with learned potentials"}, "values": {"plasma_frequency_eV": 7.09, "rms_fermi_velocity_1e5_m_per_s": 11.5, "resistivity_times_mean_free_path_1e-16_ohm_m2": 11.8, "lowest_plasma_frequency_eV": 7.02, "highest_plasma_frequency_eV": 7.13, "resistivity_times_mean_free_path_along_best_axis_1e-16_ohm_m2": 11.5, "resistivity_times_mean_free_path_along_worst_axis_1e-16_ohm_m2": 12.3}, "ground_state": {"method": "r²SCAN", "program": "dft", "energy_above_hull_meV_per_atom": 0, "magnetic_order": "none"}, "notes_on_the_results": {"notes": ["The plasma frequency is 7.13 eV in the ab plane and 7.02 along c, with a root mean square of 7.09. On their own k-mesh, these sums have 0.34 states per eV and atom at the Fermi level.", "The resistivity times λ is 11.5 × 10⁻¹⁶ Ω m² in the ab plane and 12.3 along c, with a harmonic mean of 11.8."]}, "run_times": {"this_property": ["r²SCAN single point with band energies, 2 runs (6 atoms, 288 k-points): 12 s (bands at 60 k-points) and 16 s (bands at 144 k-points) on 4 vCPUs (AMD EPYC).", "r²SCAN single point with band energies, 8 runs (6 atoms, 288 k-points): from 9 s (bands at 356 k-points) to 15 s (bands at 1,125 k-points) on 16 vCPUs (AMD EPYC), summing to 92 s.", "BoltzTraP2, band interpolation and Boltzmann transport, 5 runs (6 atoms): from 12 s (5 bands, 60 irreducible k-points) to 55 s (6 bands, 2,250 irreducible k-points) on 4 vCPUs (AMD EPYC), summing to 2.0 min.", "Together these used 34 vCPU-minutes."]}}